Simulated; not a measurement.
{"subject": "Diffusion of Cu along the coincidence interface of Ru(0001) with N-terminated TiN(111)", "series": ["Solutes and the host's own atoms diffusing along the coincidence interface of Ru(0001) with N-terminated TiN(111), in which the moving element changes", "Diffusion of Cu along interfaces of Ru (hcp), in which the liner or cap changes"], "method": "Plane-wave PAW r²SCAN, at a cutoff of 510 eV, with no spin–orbit coupling, zero-point energy, tunnelling or entropy. The periodic cell has 187 sites and one defect, 10.8 Å from its images. Its size is fixed, as are the atoms at its second interface, 12.3 Å away through the Ru and 8.9 Å on the other side. The perfect crystal's cell has 96 sites, and meshes that are about as dense. A learned potential proposed the defect's forms and the hops between them, some of several atoms at once, from 4.5 Å into the Ru, where heights are negative, to 1.0 Å beyond the interface. The guest wasn't tried on the sites of the TiN or inside that, where it may lie lower. An optimiser of ours then relaxed on r²SCAN's forces the forms that might be lowest, and the forms and saddles of the lowest routes, aiming at 0.03 eV/Å, on 4 k-points and with a Gaussian smearing of 0.25 eV. Those runs had no spin. Hops in which atoms pass from site to site in a ring round the cell were left out. Each relaxed hop was traced from end to end, in steps that move no atom by more than about 1 Å, so a short one may have no points but its ends and its top. No frequencies were calculated. Each energy is a single point on 27 k-points, with a search for lower electronic states, extrapolated from a smearing of 0.15 eV. There the program solves a few k-points and interpolates to the rest, and the search's trials take a coarser mesh. The other methods are such single points on r²SCAN's deciding structures, on 27 k-points, scaled to their own volume of Ru: PBEsol (480 eV, lengths × 0.9954) and RPBE (480 eV, lengths × 1.0116). Lengths, charges and moments are r²SCAN's. A route is a chain of hops that carries Cu on without end, at least partly along the named direction, and its migration barrier is its highest point over that defect's lowest form. A guest and its vacancy or extra atom travel together, within about half the cell's width, so routes on which they part are left out. Each activation energy counts from the lowest state in its own cell, so where the interface binds the mover it can have a higher one than the crystal and still carry more. An activation energy adds the cost of forming that defect from the lowest state of Cu in the same cell, with the host's atoms taken from or given to the perfect crystal.", "known_errors": "In random cases without a gap, a second search, twice as hard and on another potential, changed the easiest direction's value by 0.03 eV on average (2% of the mean value), and by over 0.1 eV in 4 of 32, and the other direction's by 0.02 eV on average (1% of the mean value), and by over 0.1 eV in 3 of 32. In tests, mostly of metals' grain boundaries, a new search in a cell of about twice the area changed the easiest direction's value by 0.15 eV on average (8% of the mean value), and by over 0.1 eV in 7 of 12, and the other direction's by 0.13 eV on average (6% of the mean value), and by over 0.1 eV in 3 of 11. One ordered boundary or interface at 0 K isn't a real one, which is more disordered and has many routes.", "lab_check": "This sort missed its lab check, of activation energies along wires' interfaces. Differences between liners or caps were off by 0.39 eV, or 128% of their measured size. Real liners and caps are often amorphous, and ours are crystals.", "clean_interface": {"method": "r²SCAN", "surface_cells_of_wire_and_partner": [16, 13], "angle_between_their_shortest_lattice_vectors_deg": 13.9, "wire_strain_percent": 0, "partner_principal_strains_percent": [0.3, 0.3], "wire_thickness_A": 12.3, "partner_thickness_A": 8.9, "wire_atoms_in_a_full_layer": 16, "wire_atoms_added_at_the_interface": 0, "wires_outer_layers": [{"atoms": 16, "spacing_from_the_partners_first_layer_A": 1.81}], "pairs_across_the_interface": {"Ru-N": {"shortest_A": 2.0, "within_2.6_A": {"pairs_per_nm2": 23.7, "mean_A": 2.21}}, "Ru-Ti": {"shortest_A": 2.84, "within_3.67_A": {"pairs_per_nm2": 36.5, "mean_A": 3.27}}}, "work_of_separation_J_m2": 2.63, "work_of_parting_one_layer_within_the_wire_J_m2": 5.77, "found_by": "learned potentials' searches over translations and the number of the wire's atoms, with the lowest forms relaxed in r²SCAN. The orientation and termination were chosen, and the interface was kept sharp."}, "doubts": ["Some of these results are doubtful; see the notes after them."], "in_the_perfect_crystal": [{"defect": "Cu on a site", "searched": {"PET-MAD": {"starts": 5, "forms": 1}, "r²SCAN": {"forms": 1}}, "forms": [{"form": "A", "Cu": {"neighbours_A": {"Ru": [2.65, 2.65, 2.65, 2.65, 2.65, 2.65, 2.71, 2.71, 2.71, 2.71, 2.71, 2.71]}, "next_atom_beyond_those_A": 3.78, "Voronoi_volume_A3": 13.6, "from_the_nearest_Ru_site_A": 0.0, "Bader_charge_e": 0.07}, "over_the_lowest_form_eV": {"r²SCAN": 0.0}}], "lowest_form_over_the_lowest_state_of_Cu_here_eV": {"r²SCAN": 0.0, "PBEsol": 0.0, "RPBE": 0.0}}, {"defect": "Cu in place of Ru, with one Ru vacancy", "searched": {"PET-MAD": {"starts": 40, "forms": 9, "paths": 29}, "r²SCAN": {"forms": 6, "paths": 2, "further_tops_looked_at": 2}}, "forms": [{"form": "A", "Cu": {"neighbours_A": {"Ru": [2.62, 2.62, 2.65, 2.67, 2.67, 2.67, 2.67, 2.7, 2.7, 2.72, 2.72]}, "next_atom_beyond_those_A": 3.76, "Voronoi_volume_A3": 14.6, "from_the_nearest_Ru_site_A": 0.03, "Bader_charge_e": 0.06}, "emptiest_Ru_site_before_it_was_emptied": {"neighbours_A": {"Ru": [2.64, 2.64, 2.64, 2.64, 2.64, 2.64, 2.7, 2.7, 2.7, 2.7, 2.7, 2.7]}, "next_atom_beyond_those_A": 3.78, "Voronoi_volume_A3": 13.5}, "nearest_atom_to_that_site_now_A": 2.61, "Cu_to_that_A": 2.62, "over_the_lowest_form_eV": {"r²SCAN": 0.0}}, {"form": "B", "Cu": {"neighbours_A": {"Ru": [2.64, 2.64, 2.64, 2.64, 2.65, 2.65, 2.69, 2.7, 2.71, 2.72, 2.76]}, "next_atom_beyond_those_A": 3.75, "Voronoi_volume_A3": 14.6, "from_the_nearest_Ru_site_A": 0.02, "Bader_charge_e": 0.05}, "emptiest_Ru_site_before_it_was_emptied": {"neighbours_A": {"Ru": [2.64, 2.64, 2.64, 2.64, 2.64, 2.64, 2.7, 2.7, 2.7, 2.7, 2.7, 2.7]}, "next_atom_beyond_those_A": 3.78, "Voronoi_volume_A3": 13.5}, "nearest_atom_to_that_site_now_A": 2.61, "Cu_to_that_A": 2.69, "over_the_lowest_form_eV": {"r²SCAN": 0.03}}], "lowest_form_over_the_lowest_state_of_Cu_here_eV": {"r²SCAN": 2.62, "PBEsol": 2.84, "RPBE": 2.45}, "main_hops": [{"hop": 1, "between_forms": ["A", "A"], "atoms_that_move_A": [["Cu", 2.59]], "Cu_at_the_top": {"neighbours_A": {"Ru": [2.42, 2.42, 2.42, 2.42]}, "next_atom_beyond_those_A": 2.97, "Voronoi_volume_A3": 17.1, "Bader_charge_e": 0.15}, "top_over_its_two_ends_eV": {"r²SCAN": [1.29, 1.29]}, "top_over_the_lowest_form_eV": {"r²SCAN": 1.29}}, {"hop": 2, "between_forms": ["A", "B"], "atoms_that_move_A": [["Ru", 2.6]], "Ru_at_the_top": {"neighbours_A": {"Ru": [2.42, 2.45, 2.46], "Cu": [2.48]}, "next_atom_beyond_those_A": 2.92, "Voronoi_volume_A3": 17.2, "Bader_charge_e": 0.05}, "top_over_its_two_ends_eV": {"r²SCAN": [2.12, 2.09]}, "top_over_the_lowest_form_eV": {"r²SCAN": 2.12}}], "lowest_route_in_any_direction": {"hops_in_a_repeat": 6, "repeat_A": 4.26, "highest_hop": 2, "migration_barrier_eV": {"r²SCAN": 2.12, "PBEsol": 2.18, "RPBE": 1.98}}}, {"defect": "Cu as an interstitial, or on a site beside an interstitial Ru atom", "not_calculated": "The learned potential put this defect's forms, and any routes that it found, over 1 eV above another's."}], "at_the_interface": [{"defect": "Cu on a site", "searched": {"PET-MAD": {"starts": 28, "forms": 12}, "r²SCAN": {"forms": 3}}, "forms": [{"form": "A", "Cu": {"height_A": -0.86, "neighbours_A": {"N": [2.27, 2.33, 2.81], "Ru": [2.61, 2.62, 2.66, 2.67, 2.72, 2.74, 2.74, 2.76, 2.83], "Ti": [2.98]}, "next_atom_beyond_those_A": 3.38, "Voronoi_volume_A3": 12.9, "from_the_nearest_Ru_site_A": 0.07, "Bader_charge_e": 0.34}, "over_the_lowest_form_eV": {"r²SCAN": 0.0}}], "lowest_form_over_the_lowest_state_of_Cu_here_eV": {"r²SCAN": 0.0, "PBEsol": 0.0, "RPBE": 0.0}}, {"defect": "Cu in place of Ru, with one Ru vacancy", "searched": {"PET-MAD": {"starts": 288, "forms": 265, "paths": 254}, "r²SCAN": {"forms": 22, "paths": 17, "further_tops_looked_at": 2}}, "forms": [{"form": "A", "Cu": {"height_A": -0.84, "neighbours_A": {"N": [2.03]}, "next_atom_beyond_those_A": 2.54, "Voronoi_volume_A3": 13.5, "from_the_nearest_Ru_site_A": 0.11, "Bader_charge_e": 0.32}, "emptiest_Ru_site_before_it_was_emptied": {"height_A": -0.82, "neighbours_A": {"N": [2.2, 2.25]}, "next_atom_beyond_those_A": 2.6, "Voronoi_volume_A3": 12.6}, "nearest_atom_to_that_site_now_A": 2.28, "Cu_to_that_A": 2.78, "over_the_lowest_form_eV": {"r²SCAN": 0.0}}, {"form": "B", "Cu": {"height_A": -0.81, "neighbours_A": {"N": [2.22, 2.25]}, "next_atom_beyond_those_A": 2.62, "Voronoi_volume_A3": 13.6, "from_the_nearest_Ru_site_A": 0.1, "Bader_charge_e": 0.35}, "emptiest_Ru_site_before_it_was_emptied": {"height_A": -0.82, "neighbours_A": {"N": [2.2, 2.25]}, "next_atom_beyond_those_A": 2.6, "Voronoi_volume_A3": 12.6}, "nearest_atom_to_that_site_now_A": 2.29, "Cu_to_that_A": 2.69, "over_the_lowest_form_eV": {"r²SCAN": 0.04}}, {"form": "C", "Cu": {"height_A": -0.84, "neighbours_A": {"N": [2.05]}, "next_atom_beyond_those_A": 2.58, "Voronoi_volume_A3": 12.7, "from_the_nearest_Ru_site_A": 0.1, "Bader_charge_e": 0.32}, "emptiest_Ru_site_before_it_was_emptied": {"height_A": -0.82, "neighbours_A": {"N": [2.2, 2.25]}, "next_atom_beyond_those_A": 2.6, "Voronoi_volume_A3": 12.6}, "nearest_atom_to_that_site_now_A": 2.28, "Cu_to_that_A": 4.65, "over_the_lowest_form_eV": {"r²SCAN": 0.06}}, {"form": "D", "Cu": {"height_A": -0.85, "neighbours_A": {"N": [1.99]}, "next_atom_beyond_those_A": 2.61, "Voronoi_volume_A3": 12.9, "from_the_nearest_Ru_site_A": 0.13, "Bader_charge_e": 0.33}, "emptiest_Ru_site_before_it_was_emptied": {"height_A": -0.82, "neighbours_A": {"N": [2.2, 2.25]}, "next_atom_beyond_those_A": 2.6, "Voronoi_volume_A3": 12.6}, "nearest_atom_to_that_site_now_A": 2.27, "Cu_to_that_A": 5.2, "over_the_lowest_form_eV": {"r²SCAN": 0.35}}, {"form": "E", "Cu": {"height_A": -0.87, "neighbours_A": {"N": [2.0]}, "next_atom_beyond_those_A": 2.59, "Voronoi_volume_A3": 13.5, "from_the_nearest_Ru_site_A": 0.07, "Bader_charge_e": 0.3}, "emptiest_Ru_site_before_it_was_emptied": {"height_A": -0.91, "neighbours_A": {"N": [2.09]}, "next_atom_beyond_those_A": 2.56, "Voronoi_volume_A3": 12.6}, "nearest_atom_to_that_site_now_A": 2.1, "Cu_to_that_A": 2.68, "over_the_lowest_form_eV": {"r²SCAN": 0.47}}, {"form": "F", "Cu": {"height_A": -0.87, "neighbours_A": {"N": [2.02]}, "next_atom_beyond_those_A": 2.61, "Voronoi_volume_A3": 12.8, "from_the_nearest_Ru_site_A": 0.08, "Bader_charge_e": 0.31}, "emptiest_Ru_site_before_it_was_emptied": {"height_A": -0.93, "neighbours_A": {"N": [2.1]}, "next_atom_beyond_those_A": 2.55, "Voronoi_volume_A3": 12.7}, "nearest_atom_to_that_site_now_A": 2.1, "Cu_to_that_A": 4.58, "over_the_lowest_form_eV": {"r²SCAN": 0.49}}, {"form": "G", "Cu": {"height_A": -0.87, "neighbours_A": {"N": [1.99]}, "next_atom_beyond_those_A": 2.58, "Voronoi_volume_A3": 13.6, "from_the_nearest_Ru_site_A": 0.07, "Bader_charge_e": 0.31}, "emptiest_Ru_site_before_it_was_emptied": {"height_A": -0.93, "neighbours_A": {"N": [2.1]}, "next_atom_beyond_those_A": 2.55, "Voronoi_volume_A3": 12.7}, "nearest_atom_to_that_site_now_A": 2.09, "Cu_to_that_A": 2.69, "over_the_lowest_form_eV": {"r²SCAN": 0.54}}], "lowest_form_over_the_lowest_state_of_Cu_here_eV": {"r²SCAN": 0.75, "PBEsol": 0.98, "RPBE": 0.64}, "main_hops": [{"hop": 1, "between_forms": ["G", "E"], "atoms_that_move_A": [["Cu", 2.66]], "Cu_at_the_top": {"height_A": -0.74, "neighbours_A": {"N": [1.98, 2.37], "Ru": [2.44, 2.46, 2.52]}, "next_atom_beyond_those_A": 2.79, "Voronoi_volume_A3": 14.9, "Bader_charge_e": 0.41}, "top_over_its_two_ends_eV": {"r²SCAN": [0.65, 0.73]}, "top_over_the_lowest_form_eV": {"r²SCAN": 1.19}}, {"hop": 2, "between_forms": ["one that isn't listed", "one that isn't listed"], "atoms_that_move_A": [["Ru", 2.94]], "Ru_at_the_top": {"height_A": -0.71, "neighbours_A": {"N": [2.12, 2.14]}, "next_atom_beyond_those_A": 2.46, "Voronoi_volume_A3": 14.9, "Bader_charge_e": 0.5, "moment_muB": 1.13}, "top_over_the_lowest_form_eV": {"r²SCAN": 2.12}}, {"hop": 3, "between_forms": ["one that isn't listed", "G"], "atoms_that_move_A": [["Ru", 2.6]], "Ru_at_the_top": {"height_A": -0.94, "neighbours_A": {"N": [1.94]}, "next_atom_beyond_those_A": 2.38, "Voronoi_volume_A3": 15.8, "Bader_charge_e": 0.37, "moment_muB": 1.1}, "top_over_the_lowest_form_eV": {"r²SCAN": 2.19}}, {"hop": 4, "between_forms": ["D", "F"], "atoms_that_move_A": [["Ru", 2.92]], "Ru_at_the_top": {"height_A": -0.72, "neighbours_A": {"N": [2.1, 2.17]}, "next_atom_beyond_those_A": 2.46, "Voronoi_volume_A3": 14.7, "Bader_charge_e": 0.52, "moment_muB": 1.1}, "top_over_its_two_ends_eV": {"r²SCAN": [1.88, 1.74]}, "top_over_the_lowest_form_eV": {"r²SCAN": 2.23}}], "lowest_route_along_[2-1-10]": {"hops_in_a_repeat": 23, "repeat_A": {"[2-1-10]": 5.41, "[01-10]": 9.37}, "highest_hop": 4, "migration_barrier_eV": {"r²SCAN": 2.23, "PBEsol": 2.48, "RPBE": 2.2}}, "lowest_route_along_[01-10]": {"hops_in_a_repeat": 23, "repeat_A": {"[2-1-10]": 5.41, "[01-10]": 9.37}, "highest_hop": 4, "migration_barrier_eV": {"r²SCAN": 2.23, "PBEsol": 2.48, "RPBE": 2.2}}}, {"defect": "Cu as an interstitial, or on a site beside an interstitial Ru atom", "not_calculated": "The learned potential put this defect's forms, and any routes that it found, over 1 eV above another's."}], "result": {"in the perfect crystal": {"carried_in_r²SCAN_by": "Cu in place of Ru, with one Ru vacancy", "activation_energy_eV": {"r²SCAN": 4.74, "PBEsol": 5.02, "RPBE": 4.43}}, "along [2-1-10]": {"carried_in_r²SCAN_by": "Cu in place of Ru, with one Ru vacancy", "activation_energy_eV": {"r²SCAN": 2.98, "PBEsol": 3.47, "RPBE": 2.84}}, "along [01-10]": {"carried_in_r²SCAN_by": "Cu in place of Ru, with one Ru vacancy", "activation_energy_eV": {"r²SCAN": 2.98, "PBEsol": 3.47, "RPBE": 2.84}}, "easiest_top_over_the_lowest_state_in_the_perfect_crystal_eV": {"r²SCAN": 2.19, "PBEsol": 2.74, "RPBE": 2.09}, "easiest_direction_less_the_perfect_crystal_eV": {"r²SCAN": -1.76, "PBEsol": -1.55, "RPBE": -1.59}, "with_the_segregation_energy_counted": {"about": "That difference plus the segregation energy is the change in the activation energy of the flux of Cu, while it's dilute and in equilibrium with the perfect crystal. A strongly bound one soon fills its sites, and then gains less.", "easiest_direction_less_the_perfect_crystal_eV": {"r²SCAN": -2.55, "PBEsol": -2.28, "RPBE": -2.34}, "agreement": "The methods agree on the sign. In r²SCAN, PBEsol and RPBE that flux has a lower activation energy along the interface. They span 0.27 eV, or 11% of the largest."}, "log10_rates": {"about": "The common logarithm of (kT/h) exp(−E/kT), per second, with that activation energy as E. The prefactor is assumed, and entropies and correlation are left out, so it may be off by a few powers of ten.", "at_100_C": {"easiest direction": {"r²SCAN": -27.4, "PBEsol": -34.0, "RPBE": -25.5, "spread": 8.5}, "perfect crystal": {"r²SCAN": -51.1, "PBEsol": -54.9, "RPBE": -46.9, "spread": 8.0}}, "at_400_C": {"easiest direction": {"r²SCAN": -9.2, "PBEsol": -12.8, "RPBE": -8.1, "spread": 4.7}, "perfect crystal": {"r²SCAN": -22.3, "PBEsol": -24.4, "RPBE": -20.0, "spread": 4.4}}}}, "structures": {"of": "Cu in place of Ru, with one Ru vacancy, at the interface, relaxed in r²SCAN", "cell_A": [[10.8172, 0.0, 0.0], [-5.4086, 9.368, 0.0], [0.0, 0.0, 21.232]], "interface_at_z_A": 10.62, "symbols": "Ti Ti Ti Ti Ti Ti Ti Ti Ti Ti Ti Ti Ti N N N N N N N N N N N N N Ru Ru Ru Ru Ru Ru Ru Ru Ru Ru Ru Ru Ru Ru Ru Ru N N N N N N N N N N N N N Ti Ti Ti Ti Ti Ti Ti Ti Ti Ti Ti Ti Ti N N N N N N N N N N N N N Ti Ti Ti Ti Ti Ti Ti Ti Ti Ti Ti Ti Ti N N N N N N N N N N N N N Ru Ru Ru Ru Ru Ru Ru Ru Ru Ru Ru Ru Ru Ru Ru Ru Ru Ru Ru Ru Ru Ru Ru Ru Ru Ru Ru Ru Ru Ru Ru Ru Ru Ru Ru Ru Ru Ru Ru Ru Ru Ru Ru Ru Ru Ru Ru Ru Ru Ru Ru Ru Ru Ru Ru Ru Ru Ru Ru Ru Ru Ru Ru Ru Ru Ru Ru Ru Ru Ru Ru Ru Ru Ru Ru Ru Ru Ru Cu", "lowest_form_A": [[7.05, 2.64, 17.57], [9.14, 0.45, 17.53], [-0.86, 3.33, 17.61], [5.87, 7.68, 17.61], [1.25, 1.21, 17.66], [2.05, 4.12, 17.53], [-2.89, 5.52, 17.57], [-2.04, 8.42, 17.53], [4.15, 1.97, 17.61], [5.0, 4.84, 17.57], [-0.01, 6.27, 17.53], [0.85, 9.13, 17.53], [2.9, 6.96, 17.53], [8.69, 2.13, 18.5], [5.36, 9.35, 18.65], [0.83, 2.95, 18.65], [-3.27, 7.19, 18.5], [2.96, 0.7, 18.65], [3.74, 3.67, 18.5], [-1.24, 5.04, 18.5], [-0.4, 7.94, 18.65], [5.81, 1.44, 18.5], [6.66, 4.33, 18.43], [1.65, 5.78, 18.65], [2.5, 8.64, 18.65], [4.58, 6.51, 18.5], [-4.25, 8.99, 20.37], [-0.08, 2.08, 20.37], [-1.44, 4.42, 20.41], [-2.9, 6.71, 20.42], [-1.46, 8.97, 20.31], [2.67, 1.92, 20.37], [1.29, 4.35, 20.31], [-0.12, 6.71, 20.39], [1.29, 9.0, 20.39], [5.38, 1.93, 20.41], [3.97, 4.24, 20.42], [2.57, 6.64, 20.39], [3.92, 9.04, 20.31], [8.09, 2.05, 20.42], [6.66, 4.33, 20.43], [5.22, 6.63, 20.41], [-3.39, 7.25, 11.6], [-1.27, 5.08, 11.46], [-0.43, 7.93, 11.49], [0.82, 2.91, 11.61], [1.61, 5.79, 11.45], [2.45, 8.61, 11.44], [2.88, 0.7, 11.64], [3.68, 3.6, 11.56], [4.5, 6.48, 11.5], [10.75, 0.04, 11.62], [5.77, 1.42, 11.47], [6.64, 4.4, 11.34], [8.68, 2.16, 11.48], [6.16, 6.04, 12.5], [8.26, 3.87, 12.43], [-1.71, 6.76, 12.52], [-0.46, 1.73, 12.49], [0.38, 4.6, 12.56], [1.22, 7.45, 12.59], [-3.82, 8.91, 12.51], [2.47, 2.38, 12.51], [3.26, 5.27, 12.57], [4.08, 8.18, 12.53], [4.56, 0.22, 12.55], [5.41, 3.1, 12.4], [7.46, 0.97, 12.48], [-2.94, 5.53, 13.81], [-0.88, 3.37, 13.82], [-0.03, 6.25, 13.83], [1.22, 1.21, 13.89], [2.04, 4.09, 13.85], [2.89, 6.97, 13.83], [-2.11, 8.42, 13.86], [4.14, 1.94, 13.84], [4.97, 4.82, 13.8], [5.79, 7.7, 13.86], [0.81, 9.14, 13.82], [7.04, 2.66, 13.78], [9.11, 0.49, 13.83], [6.63, 4.33, 14.98], [8.71, 2.17, 15.02], [-1.25, 5.05, 15.03], [5.38, 9.38, 15.07], [0.82, 2.89, 15.07], [1.65, 5.79, 15.05], [-3.34, 7.21, 15.04], [2.9, 0.73, 15.07], [3.73, 3.62, 15.03], [4.54, 6.52, 15.04], [-0.42, 7.91, 15.04], [5.8, 1.43, 15.02], [2.45, 8.66, 15.03], [8.31, 3.85, 16.2], [-0.42, 1.69, 16.28], [0.4, 4.57, 16.26], [-3.76, 8.91, 16.28], [2.48, 2.4, 16.28], [3.31, 5.29, 16.24], [-1.68, 6.74, 16.24], [4.57, 0.25, 16.25], [5.39, 3.13, 16.2], [6.22, 6.02, 16.21], [1.24, 7.46, 16.26], [7.48, 0.97, 16.23], [4.14, 8.18, 16.26], [-0.1, 0.44, 1.21], [-1.43, 2.78, 1.24], [-2.8, 5.11, 1.25], [-4.16, 7.46, 1.24], [2.61, 0.42, 1.21], [1.27, 2.77, 1.22], [-0.08, 5.11, 1.23], [-1.45, 7.45, 1.22], [5.31, 0.42, 1.22], [3.96, 2.75, 1.24], [2.62, 5.11, 1.22], [1.26, 7.45, 1.21], [8.02, 0.43, 1.22], [6.67, 2.77, 1.26], [5.32, 5.1, 1.25], [3.96, 7.46, 1.23], [3.97, 9.02, 3.35], [8.04, 1.99, 3.36], [6.68, 4.33, 3.37], [5.32, 6.66, 3.36], [-4.14, 9.01, 3.36], [-0.07, 1.99, 3.37], [-1.43, 4.34, 3.38], [-2.79, 6.67, 3.36], [-1.43, 9.01, 3.34], [2.63, 1.98, 3.36], [1.28, 4.33, 3.35], [-0.08, 6.67, 3.35], [1.28, 9.02, 3.36], [5.34, 1.98, 3.37], [3.98, 4.32, 3.38], [2.63, 6.67, 3.36], [8.05, 0.42, 5.53], [6.7, 2.77, 5.53], [5.36, 5.11, 5.53], [4.0, 7.45, 5.52], [-0.06, 0.42, 5.5], [-1.42, 2.76, 5.52], [-2.77, 5.1, 5.52], [-4.11, 7.45, 5.5], [2.64, 0.44, 5.5], [1.28, 2.77, 5.51], [-0.06, 5.11, 5.53], [-1.41, 7.45, 5.51], [5.35, 0.43, 5.53], [4.0, 2.77, 5.51], [2.64, 5.12, 5.54], [1.29, 7.45, 5.52], [4.0, 9.01, 7.62], [8.04, 1.99, 7.65], [6.7, 4.29, 7.69], [5.37, 6.66, 7.65], [-4.09, 9.01, 7.6], [-0.05, 1.97, 7.61], [-1.42, 4.34, 7.67], [-2.74, 6.65, 7.64], [-1.42, 9.01, 7.6], [2.65, 1.99, 7.61], [1.31, 4.33, 7.63], [-0.03, 6.67, 7.66], [1.3, 9.03, 7.66], [5.39, 2.0, 7.65], [4.03, 4.33, 7.66], [2.65, 6.69, 7.68], [5.39, 5.17, 9.8], [4.09, 7.38, 9.71], [-0.01, 0.36, 9.66], [-1.41, 2.69, 9.7], [-2.69, 5.09, 9.8], [-3.99, 7.46, 9.68], [2.69, 0.48, 9.65], [1.24, 2.76, 9.65], [-0.06, 5.09, 9.73], [-1.32, 7.52, 9.68], [5.35, 0.49, 9.73], [3.94, 2.84, 9.72], [2.64, 5.14, 9.71], [1.31, 7.45, 9.8], [8.07, 0.38, 9.77]], "top_of_the_easiest_route_A": [[7.05, 2.64, 17.57], [9.14, 0.45, 17.53], [-0.86, 3.33, 17.61], [5.87, 7.68, 17.61], [1.25, 1.21, 17.66], [2.05, 4.12, 17.53], [-2.89, 5.52, 17.57], [-2.04, 8.42, 17.53], [4.15, 1.97, 17.61], [5.0, 4.84, 17.57], [-0.01, 6.27, 17.53], [0.85, 9.13, 17.53], [2.9, 6.96, 17.53], [8.69, 2.13, 18.5], [5.36, 9.35, 18.65], [0.83, 2.95, 18.65], [-3.27, 7.19, 18.5], [2.96, 0.7, 18.65], [3.74, 3.67, 18.5], [-1.24, 5.04, 18.5], [-0.4, 7.94, 18.65], [5.81, 1.44, 18.5], [6.66, 4.33, 18.43], [1.65, 5.78, 18.65], [2.5, 8.64, 18.65], [4.58, 6.51, 18.5], [-4.25, 8.99, 20.37], [-0.08, 2.08, 20.37], [-1.44, 4.42, 20.41], [-2.9, 6.71, 20.42], [-1.46, 8.97, 20.31], [2.67, 1.92, 20.37], [1.29, 4.35, 20.31], [-0.12, 6.71, 20.39], [1.29, 9.0, 20.39], [5.38, 1.93, 20.41], [3.97, 4.24, 20.42], [2.57, 6.64, 20.39], [3.92, 9.04, 20.31], [8.09, 2.05, 20.42], [6.66, 4.33, 20.43], [5.22, 6.63, 20.41], [-3.32, 7.27, 11.57], [-1.22, 5.14, 11.5], [-0.39, 7.98, 11.44], [0.89, 2.95, 11.6], [1.63, 5.88, 11.47], [2.55, 8.64, 11.4], [2.94, 0.73, 11.61], [3.79, 3.72, 11.42], [4.59, 6.54, 11.41], [10.8, 0.05, 11.62], [5.87, 1.45, 11.45], [6.74, 4.32, 11.36], [8.8, 2.19, 11.58], [6.24, 6.02, 12.46], [8.39, 3.9, 12.51], [-1.66, 6.81, 12.56], [-0.35, 1.75, 12.5], [0.47, 4.66, 12.52], [1.26, 7.48, 12.59], [-3.75, 8.94, 12.5], [2.57, 2.46, 12.45], [3.3, 5.34, 12.55], [4.16, 8.2, 12.59], [4.62, 0.28, 12.55], [5.48, 3.16, 12.45], [7.56, 0.98, 12.51], [-2.9, 5.54, 13.8], [-0.81, 3.4, 13.85], [0.01, 6.28, 13.84], [1.27, 1.24, 13.88], [2.1, 4.12, 13.83], [2.93, 6.99, 13.83], [-2.06, 8.45, 13.85], [4.19, 1.98, 13.81], [5.01, 4.84, 13.79], [5.84, 7.7, 13.84], [0.86, 9.16, 13.82], [7.1, 2.67, 13.8], [9.17, 0.5, 13.85], [6.67, 4.35, 14.99], [8.74, 2.17, 15.03], [-1.22, 5.08, 15.04], [5.42, 9.39, 15.07], [0.85, 2.92, 15.06], [1.69, 5.82, 15.04], [-3.32, 7.23, 15.03], [2.93, 0.75, 15.06], [3.76, 3.64, 15.02], [4.58, 6.52, 15.04], [-0.39, 7.95, 15.04], [5.83, 1.46, 15.03], [2.48, 8.66, 15.03], [8.34, 3.86, 16.2], [-0.39, 1.7, 16.28], [0.43, 4.58, 16.25], [-3.74, 8.92, 16.28], [2.5, 2.42, 16.27], [3.33, 5.3, 16.23], [-1.65, 6.75, 16.24], [4.59, 0.26, 16.25], [5.42, 3.14, 16.2], [6.25, 6.03, 16.21], [1.25, 7.47, 16.26], [7.5, 0.98, 16.24], [4.17, 8.18, 16.25], [-0.12, 0.43, 1.21], [-1.45, 2.77, 1.24], [-2.82, 5.11, 1.25], [-4.18, 7.45, 1.25], [2.59, 0.41, 1.21], [1.25, 2.76, 1.21], [-0.1, 5.1, 1.23], [-1.47, 7.44, 1.22], [5.29, 0.4, 1.23], [3.95, 2.74, 1.24], [2.6, 5.1, 1.23], [1.24, 7.44, 1.21], [8.01, 0.42, 1.23], [6.66, 2.76, 1.25], [5.3, 5.1, 1.26], [3.94, 7.45, 1.23], [3.93, 9.0, 3.35], [7.99, 1.96, 3.36], [6.64, 4.31, 3.37], [5.27, 6.64, 3.38], [-4.18, 8.99, 3.36], [-0.12, 1.97, 3.37], [-1.47, 4.32, 3.36], [-2.83, 6.65, 3.38], [-1.47, 8.98, 3.35], [2.58, 1.95, 3.37], [1.24, 4.31, 3.34], [-0.12, 6.65, 3.37], [1.24, 8.99, 3.35], [5.31, 1.95, 3.38], [3.94, 4.3, 3.37], [2.59, 6.65, 3.39], [7.98, 0.38, 5.54], [6.63, 2.74, 5.52], [5.28, 5.08, 5.52], [3.93, 7.41, 5.57], [-0.12, 0.38, 5.5], [-1.48, 2.73, 5.5], [-2.84, 5.07, 5.53], [-4.19, 7.41, 5.52], [2.57, 0.38, 5.5], [1.22, 2.74, 5.51], [-0.13, 5.08, 5.54], [-1.48, 7.41, 5.54], [5.28, 0.38, 5.53], [3.93, 2.71, 5.47], [2.57, 5.08, 5.52], [1.23, 7.4, 5.53], [3.91, 9.0, 7.63], [7.96, 1.94, 7.63], [6.6, 4.32, 7.69], [5.23, 6.57, 7.74], [-4.19, 8.95, 7.6], [-0.15, 1.94, 7.6], [-1.5, 4.29, 7.64], [-2.86, 6.6, 7.66], [-1.5, 8.96, 7.62], [2.55, 1.94, 7.59], [1.24, 4.31, 7.64], [-0.11, 6.62, 7.68], [1.21, 8.94, 7.65], [5.3, 1.94, 7.65], [3.92, 4.28, 7.57], [2.62, 6.57, 7.82], [6.53, 2.75, 9.81], [6.71, 7.42, 9.74], [3.82, 7.71, 9.86], [-0.05, 0.38, 9.65], [-1.53, 2.65, 9.68], [-2.78, 5.0, 9.82], [2.59, 0.43, 9.65], [1.16, 2.75, 9.64], [-0.22, 5.04, 9.7], [-1.48, 7.43, 9.69], [5.24, 0.41, 9.74], [3.85, 2.74, 9.6], [3.93, 5.25, 9.89], [1.17, 7.35, 9.87], [7.88, 0.46, 9.74]]}, "notes_on_the_results": {"doubts": ["For Cu in place of Ru, with one Ru vacancy, at the interface: the final single point at its highest point along [2-1-10] is magnetic, which lowers it by 0.08 eV in r²SCAN, and it wasn't relaxed in that state.", "For Cu in place of Ru, with one Ru vacancy, at the interface: the final single point at its highest point along [01-10] is magnetic, which lowers it by 0.08 eV in r²SCAN, and it wasn't relaxed in that state."]}, "run_times": ["search for forms and paths on the learned potential PET-MAD, 14 runs (95 to 187 atoms): 2 to 3,589 s each on 8 vCPUs (AMD EPYC, Intel Xeon).", "search for forms and paths on the learned potential PET-MAD, 2 runs (186 to 188 atoms): 5,431 to 11,295 s each on 16 vCPUs (AMD EPYC, Intel Xeon).", "r²SCAN relaxations of forms, paths and saddles in the DFT code, 40 runs (186 to 187 atoms): 374 to 4,370 s each on 16 vCPUs (AMD EPYC, AMD EPYC 9755, Intel Xeon, Intel Xeon 6975P-C).", "r²SCAN single point, with a search for lower electronic states, in the DFT code (187 atoms): 996 s on 16 vCPUs (AMD EPYC).", "PBEsol stresses of the perfect crystal, for its lattice, in the DFT code (2 atoms): 13 s on 16 vCPUs (AMD EPYC).", "PBEsol single point, with a search for lower electronic states, in the DFT code, 5 runs (186 to 187 atoms): 31 to 38 s each on one H100.", "RPBE stresses of the perfect crystal, for its lattice, in the DFT code (2 atoms): 13 s on 16 vCPUs (AMD EPYC).", "RPBE single point, with a search for lower electronic states, in the DFT code, 5 runs (186 to 187 atoms): 32 to 49 s each on one H100.", "r²SCAN single point, with a search for lower electronic states, in the DFT code, 11 runs (186 atoms): 51 to 65 s each on one H100.", "r²SCAN single point, with a search for lower electronic states, in the DFT code (187 atoms): 47 s on one H200.", "PBEsol single point, with a search for lower electronic states, in the DFT code (187 atoms): 29 s on one H200.", "RPBE single point, with a search for lower electronic states, in the DFT code (187 atoms): 29 s on one H200.", "r²SCAN relaxations of forms, paths and saddles in the DFT code, 7 runs (95 to 96 atoms): 172 to 1,282 s each on 8 vCPUs (AMD EPYC, Intel Xeon).", "r²SCAN single point, with a search for lower electronic states, in the DFT code, 6 runs (95 to 96 atoms): 584 to 2,326 s each on 8 vCPUs (AMD EPYC, Intel Xeon).", "PBEsol single point, with a search for lower electronic states, in the DFT code, 5 runs (95 to 96 atoms): 355 to 711 s each on 8 vCPUs (AMD EPYC, Intel Xeon).", "RPBE single point, with a search for lower electronic states, in the DFT code, 5 runs (95 to 96 atoms): 338 to 1,721 s each on 8 vCPUs (AMD EPYC, Intel Xeon)."]}